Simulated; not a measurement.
{"formula": "La2ScSbO7", "space_group": "Imma", "property": "orbital make-up of the electronic states", "method": {"name": "r²SCAN, with Löwdin's projections of the states", "program": "our DFT code", "known_error": "In our tests on 61 crystals, our DFT code and VASP agreed within 0.05 eV on a centre and 1 point on a share nine times in ten, but another choice of orbitals often changes a share by 10 to 60% of itself, and typically moves a centre by 0.1 eV, or by 0.3 for an early metal's d and 0.7 for a metal's p."}, "notes": ["Our DFT code projects the states on free atoms' orbitals, made orthogonal by Löwdin's method, and our own script averages over energy, so counts and shares are approximate.", "A shell's centre is the mean energy of the middle 80% of its filled states, over all its element's atoms, and its marks are the means around their 10% and 90% points. Its count includes its share of the bonds, so a formally empty shell has one too.", "What a shell has below the lowest energy that is counted, as in the 2s bands of N, O and F, is left out, so its count can be short.", "Energies are from the valence-band top, and states are counted down to −12 eV, or −17 for Sb 5s. A shell may have gaps between its marks, so its centre is a mean and needn't be a level. Weight in a distant band can pull a mark far out, and the centre too.", "The shares of the highest filled and the lowest empty state are means over any states that are degenerate with them. Those within 0.3 eV can differ, since a flatter band nearby can outweigh that state.", "The rest of the states lies in shells that aren't named, such as most elements' outer s, or in no orbital, as between the atoms. Most metals' empty p shells aren't projected on, so their neighbours' counts and shares take in part of that weight.", "The d shells of La and Sc are wide enough to take in part of the neighbours' states, so their weight in the filled states can be too high.", "The f shell of La is empty in the free atom, so its count is mixed in from other states, and its weight in the filled states depends much on the projection.", "These states are calculated without spin–orbit coupling, which would split Sb 5p.", "The remaining notes are on the crystal's structure and ground state.", "The gap in r²SCAN is typically 20 to 30% too narrow, by our tests."], "structure": {"cell": {"a": 7.535, "b": 7.59, "c": 10.664}, "sites": [["La", "4a", 0, 0, 0], ["La", "4c", 0.25, 0.25, 0.25], ["Sc", "4d", 0.25, 0.25, 0.75], ["Sb", "4b", 0, 0, 0.5], ["O", "4e", 0, 0.25, 0.1277], ["O", "4e", 0, 0.25, 0.4323], ["O", "4e", 0, 0.25, 0.8407], ["O", "16j", 0.1926, 0.0371, 0.6239]], "relaxed_in": "r²SCAN", "starting_structure": "a guess, made by putting other elements into another crystal's structure, and relaxing or resizing it with learned potentials"}, "values": {"filled_shells": {"La 5d": {"electrons_per_atom": 1.1, "centre_eV": -2.55, "lower_mark_eV": -4.0, "upper_mark_eV": -1.2}, "La 4f": {"electrons_per_atom": 0.2, "centre_eV": -1.63, "lower_mark_eV": -3.2, "upper_mark_eV": -0.6}, "Sc 3d": {"electrons_per_atom": 1.1, "centre_eV": -2.15, "lower_mark_eV": -4.1, "upper_mark_eV": -0.9}, "Sb 5s": {"electrons_per_atom": 0.7, "centre_eV": -7.88, "lower_mark_eV": -8.9, "upper_mark_eV": -5.7}, "Sb 5p": {"electrons_per_atom": 1.1, "centre_eV": -4.53, "lower_mark_eV": -6.0, "upper_mark_eV": -3.2}, "O 2p": {"electrons_per_atom": 4.9, "centre_eV": -2.08, "lower_mark_eV": -4.4, "upper_mark_eV": -0.7}}, "shares_within_0.3_eV_of_the_valence_band_top_percent": {"O 2p": 93, "La 4f": 2, "Sc 3d": 1, "La 5d": 1, "the rest": 3}, "shares_within_0.3_eV_of_the_conduction_band_bottom_percent": {"Sb 5s": 30, "O 2p": 25, "Sc 3d": 15, "La 5d": 10, "La 4f": 2, "the rest": 18}, "shares_of_the_highest_filled_state_percent": {"O 2p": 97, "La 4f": 1, "the rest": 2}, "shares_of_the_lowest_empty_state_percent": {"Sb 5s": 30, "O 2p": 23, "Sc 3d": 15, "La 5d": 9, "the rest": 23}}, "ground_state": {"method": "r²SCAN", "program": "our DFT code", "energy_above_hull_meV_per_atom": 0, "magnetic_order": "none"}, "run_times": {"this_property": ["Our DFT code, r²SCAN single point with density of states (22 atoms, 4×4×4 k-mesh, 9×9×9 k-mesh for the density of states): 26 s on 16 vCPUs (AMD EPYC)."]}}